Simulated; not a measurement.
{"series": "Slip in D0₂₂ TaAl3", "what_changes": "the fault or slip", "about": "These values are gathered from the members' own records, and the series may have further members that aren't given here. A pair of members is compared in the methods that have both. The methods disagree on it if two put it in opposite orders, each by more than any stated margin, and it's otherwise too close to tell if one is within that margin. Signs are counted likewise. A percentage is null where the mean size is within the margin. Agreement between methods doesn't show that they're right.", "quantities": [{"quantity": "the highest energy on the straight path, in mJ/m²", "methods_and_checks": ["r²SCAN relaxed a member in the DFT code, with plane waves and PAW, and any other functional is a single point on that structure, scaled to its own volume but for HSE06 and TASK. The energy of slip hasn't been checked against measurements."], "members": [{"member": "slip by 1/2[1 1 -1] on (1 1 2)", "r2SCAN": 1923.0, "PBEsol": 1779.0, "RPBE": 1634.0, "LDA": 1823.0}, {"member": "slip by [0 1 0] on (0 0 1)", "r2SCAN": 2654.0, "PBEsol": 2494.0, "RPBE": 2275.0, "LDA": 2561.0}, {"member": "slip by [1 -1 0] on (1 1 2)", "r2SCAN": 1192.0, "PBEsol": 1083.0, "RPBE": 1001.0, "LDA": 1130.0}, {"member": "slip by [1 0 0] on (0 1 0)", "r2SCAN": 2354.0, "PBEsol": 2191.0, "RPBE": 1947.0, "LDA": 2256.0}], "agreement": {"margin": 5.0, "all methods": {"on_each_member's_sign": {"agree": 4, "disagree": 0}, "on_each_pair's_order": {"agree": 6, "disagree": 0}}, "PBEsol against r2SCAN": {"on_each_member's_sign": {"agree": 4, "disagree": 0}, "on_each_pair's_order": {"agree": 6, "disagree": 0}, "mean_difference": -144.0, "mean_absolute_difference_as_percent_of_the_mean_size": 7.1, "mean_absolute_difference_in_changes_between_members_as_percent_of_their_mean_size": 3.7}, "RPBE against r2SCAN": {"on_each_member's_sign": {"agree": 4, "disagree": 0}, "on_each_pair's_order": {"agree": 6, "disagree": 0}, "mean_difference": -316.0, "mean_absolute_difference_as_percent_of_the_mean_size": 15.6, "mean_absolute_difference_in_changes_between_members_as_percent_of_their_mean_size": 15.3}, "LDA against r2SCAN": {"on_each_member's_sign": {"agree": 4, "disagree": 0}, "on_each_pair's_order": {"agree": 6, "disagree": 0}, "mean_difference": -88.2, "mean_absolute_difference_as_percent_of_the_mean_size": 4.3, "mean_absolute_difference_in_changes_between_members_as_percent_of_their_mean_size": 2.5}}}]}